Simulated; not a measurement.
{"series": "Ordered monolayers: R = 1H,1H,2H,2H-perfluorodecyl; bare ZrN(100); 2.73 molecules per nm²", "what_changes": "the head", "about": "These values are gathered from the members' own records, and the series may have further members that aren't given here. A pair of members is compared in the methods that have both. The methods disagree on it if two put it in opposite orders, each by more than any stated margin, and it's otherwise too close to tell if one is within that margin. Signs are counted likewise. A percentage is null where the mean size is within the margin. Agreement between methods doesn't show that they're right.", "quantities": [{"quantity": "the energy of the equation, per molecule, in eV", "methods_and_checks": ["Plane-wave PAW DFT in VASP 6.6.1, at 0 K with no vibrations. rev-vdW-DF2 relaxed the structures, and r²SCAN+rVV10, optB88-vdW and BEEF-vdW are single points on those. This slab is thin: with four more planes, one layer's change of work function went from 0.13 to 0.28 eV, and the energy moved by at most 0.05 eV (4%). These calculations missed our marks against measured monolayers, as their changes of work function are off by 69 to 87%, mostly too negative, and their energies are unchecked. A second, harder search of 55 random layers found a packing over 0.1 eV lower for 3 of them, by up to 0.3 eV (16%). It moved their changes of work function, which depend strongly on the packing, by about 0.14 eV (12%) on average, and by up to 1.6 eV."], "members": [{"member": "R–COOH → RCOO* + ½ H₂", "rev-vdW-DF2": -3.57, "r²SCAN+rVV10": -3.98, "optB88-vdW": -4.18, "BEEF-vdW": -3.55}, {"member": "R–NH₂ → RNH₂*", "note": "Another packing fell 2.41 eV a molecule lower in rev-vdW-DF2, as its C–F bond parted, so this layer may not last.", "rev-vdW-DF2": -1.7, "r²SCAN+rVV10": -1.93, "optB88-vdW": -2.23, "BEEF-vdW": -1.56}, {"member": "R–PO(OH)₂ → RPO₃H* + ½ H₂", "rev-vdW-DF2": -4.41, "r²SCAN+rVV10": -4.88, "optB88-vdW": -5.06, "BEEF-vdW": -4.32}, {"member": "R–SH → RS* + ½ H₂", "rev-vdW-DF2": -2.61, "r²SCAN+rVV10": -2.97, "optB88-vdW": -3.16, "BEEF-vdW": -2.53}], "agreement": {"margin": 0.1, "all methods": {"on_each_member's_sign": {"agree": 4, "disagree": 0}, "on_each_pair's_order": {"agree": 6, "disagree": 0}}, "r²SCAN+rVV10 against rev-vdW-DF2": {"on_each_member's_sign": {"agree": 4, "disagree": 0}, "on_each_pair's_order": {"agree": 6, "disagree": 0}, "mean_difference": -0.368, "mean_absolute_difference_as_percent_of_the_mean_size": 12.0, "mean_absolute_difference_in_changes_between_members_as_percent_of_their_mean_size": 8.5}, "optB88-vdW against rev-vdW-DF2": {"on_each_member's_sign": {"agree": 4, "disagree": 0}, "on_each_pair's_order": {"agree": 6, "disagree": 0}, "mean_difference": -0.585, "mean_absolute_difference_as_percent_of_the_mean_size": 19.0, "mean_absolute_difference_in_changes_between_members_as_percent_of_their_mean_size": 4.6}, "BEEF-vdW against rev-vdW-DF2": {"on_each_member's_sign": {"agree": 4, "disagree": 0}, "on_each_pair's_order": {"agree": 6, "disagree": 0}, "mean_difference": 0.0825, "mean_absolute_difference_as_percent_of_the_mean_size": 2.7, "mean_absolute_difference_in_changes_between_members_as_percent_of_their_mean_size": 4.1}}}, {"quantity": "the change of work function, in eV"}]}